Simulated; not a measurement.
{"material": "P6₃/mmc RhTe(10-10) on Ia-3 La₂O₃(110)", "family": "metals on semiconductors and insulators", "design": {"substrate": "La2O3 Ia-3", "film": "RhTe", "fit": 1}, "method": "One abrupt interface between two stoichiometric slabs in vacuum, at 0 K, with the film strained to the substrate. Indices are on the axes of each space group's standard setting. Each crystal was relaxed beforehand in r²SCAN+rVV10 in VASP. The learned potential PET-MAD ranked its faces and endings, and with D3 chose the arrangement, and but for magnetic metals and some other magnets set the film's thinning and inner displacements and each slab's far face, which DFT holds as they are. r²SCAN+rVV10 in our DFT code (PAW, 480 eV, dipole correction) relaxed up to 6 Å on each side of the interface, and the same atoms of each slab alone, for up to three pairs of endings. The values are those of the pair with the highest work of separation less the cost of its two cuts, which is the potential's less what the bare slabs gain in DFT. Band edges are those of the unstrained bulk crystals in HSE06, plus any spin–orbit shift from r²SCAN in VASP, lined up by the atoms' potentials in each slab's middle, and followed to the interface along any field there.", "check_against_measurements": {"summary": "The barriers were compared with published measurements on 249 pairs, whatever face was measured and with a pair's two barriers related by its measured gap, and were 0.45 eV off for electrons and 0.53 for holes (root mean square), with the largest misses on wide gaps. Their differences between two substrates under one metal beat predicting none, though for electrons only narrowly without the gaps of over 5 eV, but those between two metals on one substrate didn't: they were 0.44 eV off against 0.38, though 70% of those measured at 0.2 eV or more had the right sign. The works were compared with those of 62 pairs, mostly from liquid drops on ceramics or glass and then raised by 28% (the median by which the solid metals' calculated surface energies exceed their liquids' measured surface tensions), and were 0.76 J/m² too high on average, most of all on nitrides, SiC and diamond, and their differences were worse than predicting none (1.04 against 0.54 J/m²). The dipole is unchecked. Where two metals' barriers were calculated to differ by 0.65 eV or more, the measured difference was typically a third of that, so a ranking of metals is the calculation's, and may not hold in real contacts. The 25 electron barriers that were calculated at 0.6 eV or less, with 1.5 eV or more for holes, were 0.5 eV too low on average. About a fifth of the library was added after this comparison: most of its magnets, ordered alloys and semimetals, every crystal of over 24 atoms, and those with Pr, Nd or a noble gas. Eleven electron barriers with those metals, seven of them Cr's, were then 0.77 eV off, or 0.43 without Cr on BN, which was 2.2 eV too low. Three more were stopped unfinished.", "properties": {"electron barrier": {"bar": "missed, with an error in a change of substrate of 0.63 eV, against a bar of 0.40 and 1.31 for predicting no change", "least_change_taken_as_resolved": "0.65 eV"}, "hole barrier": {"bar": "missed, with an error in a change of substrate of 0.80 eV, against a bar of 0.40 and 1.71 for predicting no change", "least_change_taken_as_resolved": "0.8 eV"}}, "failed": {"a barrier's change between two metals on one substrate": "an error of 0.44 eV, against a bar of 0.40 and 0.38 for predicting no change", "work of separation": "an error in a change of 1.04 J/m², against a bar of 0.45 and 0.54 for predicting no change"}}, "known_limit": "Against measurements of liquid metals on crystals with a gap, this method's works of separation did worse than predicting no change. They are those of ideal, clean faces, and can be many times the measured ones, above all on diamond, SiC and nitrides.", "warnings": ["Only those faces of La₂O₃ that have small cells were tried, so it may have one of lower energy.", "Nothing tests how far the two crystals would react in time, or whether this interface could be grown. Other faces, endings or oxygen contents can give very different values."], "substrate": {"formula": "La2O3", "space_group": "Ia-3", "lattice_lengths_A": [11.335, 11.335, 11.335], "face": "(110)", "cells_in_the_ending": 1, "outer_planes_before_relaxing": "LaO₃, La₃O₃ at 0.4 Å, La₃O₄ at 2.2 Å, LaO₂ at 2.5 Å", "on_the_relaxed_bare_face": "each element's outermost atom lies at a depth of 0.0 Å for O and 0.1 Å for La", "hse06_gap_eV": 4.91, "r2scan_rvv10_gap_without_spin_orbit_coupling_eV": 3.78, "spin_orbit_coupling_included": true, "bare_ionisation_energy_eV": 5.17, "bare_electron_affinity_eV": 0.26}, "film": {"formula": "RhTe", "space_group": "P6_3/mmc", "lattice_lengths_A": [4.006, 4.006, 5.693], "face": "(10-10)", "cells_in_the_ending": 1, "outer_planes_before_relaxing": "Te, Rh₂ at 1.2 Å, Te at 2.3 Å", "on_the_relaxed_bare_face": "each element's outermost atom lies at a depth of 0.0 Å for Te and 1.2 Å for Rh", "note": "The lattice lengths are the unstrained crystal's, and the bare levels the strained film's.", "bare_work_function_eV": 4.78}, "fit": "4 cells of RhTe(10-10) on 1 of La₂O₃(110), with [2-423] along [1-1-1], in 90.8 Å² and 164 atoms; the film is strained by +0.0% and −0.5% in the plane and +0.4% along its normal", "values": {"electron_barrier_eV": 2.9, "hole_barrier_eV": 2.02, "work_of_separation_J_per_m2": 0.72, "shortest_distance_across_A": 2.23, "interface_dipole_eV": 1.63}, "standard_errors": {}, "definitions": {"electron_barrier_eV": "The substrate's conduction edge less the Fermi level.", "hole_barrier_eV": "The Fermi level less the substrate's valence edge.", "work_of_separation_J_per_m2": "The energy to part the interface into two relaxed slabs, with the film still strained.", "shortest_distance_across_A": "The shortest distance between an atom of the substrate and one of the film.", "interface_dipole_eV": "How far joining raises the film's levels against the substrate's, from where a common vacuum level puts them."}, "search": ["the learned potential PET-MAD, with D3's dispersion, relaxed 32 placings of 2 pairs of endings, and has a work of separation of 0.87 J/m² for this one", "La₂O₃ ends, before relaxing and in one cell of its face, in LaO₃, La₃O₃ at 0.4 Å, La₃O₄ at 2.2 Å, LaO₂ at 2.5 Å", "RhTe ends, before relaxing and in one cell of its face, in Te, Rh₂ at 1.2 Å, Te at 2.3 Å"], "other_endings": ["in the same DFT with La₂O₃ ending in La₃O₄, LaO₂ at 0.4 Å, LaO₃ at 2.0 Å, La₃O₃ at 2.4 Å, which ranks 0.07 J/m² behind: electron barrier 3.00 eV, hole barrier 1.91 eV, dipole +1.65 eV and work of separation 0.65 J/m², with a bare ionisation energy of 5.04 eV for La₂O₃ and Rh–O nearest across (its joined cell's furthest atom, of O, moved 0.48 Å)"], "bonding": "shortest distance across 2.23 Å (Rh–O, the film's atom first); contacts within 1.17 times their covalent radii and 0.7 Å of both atoms' shortest: Rh–O 2.2 per nm² at 2.23 Å, Te–La 9.9 per nm² at 3.27–3.98 Å, Rh–La 7.7 per nm² at 3.78–4.08 Å", "structure": {"cell_A": [[9.816, 0.0, 0.0], [-3.272, 9.255, 0.0], [0.0, 0.0, 46.08]], "symbols": "La O O O La La O O O La O La O O La La O O La O La O O O La La O O O La O La O O La La O O La O La O O O La La O O O La O La O O La La O O La O La O O O La La O O O La O La O O La La O O La O La O O O La La O O O La O La O O La La O O La O Te Rh Rh Te Te Rh Rh Te Te Rh Rh Te Te Rh Rh Te Te Rh Rh Te Te Rh Rh Te Te Rh Rh Te Te Rh Rh Te Te Rh Rh Te Te Rh Rh Te Te Rh Rh Te Te Rh Rh Te Te Rh Rh Te Te Rh Rh Te Te Rh Rh Te Te Rh Rh Te", "substrate_atoms": 100, "positions_from_the_learned_potential_A": [[1.87, 5.61, 6.84], [5.87, 8.56, 6.94], [5.57, 0.93, 6.89], [4.21, 5.54, 7.02], [4.71, 3.2, 7.08], [-1.84, 7.83, 7.05], [6.94, 3.51, 7.34], [2.18, 3.46, 7.24], [-0.43, 5.98, 7.13], [7.86, 1.27, 7.24], [-0.83, 9.18, 8.56], [4.75, 7.07, 8.64], [2.24, 6.88, 8.72], [-0.58, 2.4, 8.87], [-1.57, 4.6, 8.86], [1.6, 9.25, 8.91], [7.16, 6.83, 8.96], [4.27, 2.35, 9.19], [1.77, 2.19, 9.17], [7.27, 0.12, 9.21], [-1.45, 7.96, 10.75], [7.11, 3.47, 10.79], [4.34, 5.98, 10.77], [-0.54, 5.66, 10.9], [1.82, 6.04, 10.95], [8.34, 1.43, 10.95], [2.22, 3.69, 11.02], [0.87, 8.36, 11.09], [0.89, 0.88, 11.1], [4.74, 3.62, 11.16], [4.17, 9.25, 12.63], [7.99, 4.76, 12.7], [-2.49, 7.17, 12.72], [4.06, 2.02, 12.84], [4.91, 6.94, 12.93], [1.64, 2.31, 12.93], [-0.78, 2.61, 13.02], [2.49, 6.72, 13.14], [1.82, 9.12, 13.16], [5.65, 4.64, 13.23], [8.37, 1.02, 14.71], [2.38, 3.73, 14.78], [-0.9, 5.52, 14.79], [1.04, 0.95, 14.87], [-1.82, 7.83, 14.94], [4.72, 3.21, 14.94], [0.55, 8.24, 15.0], [5.5, 7.94, 15.08], [5.99, 1.17, 15.09], [1.45, 5.92, 15.16], [5.76, 4.56, 16.64], [1.45, 2.45, 16.71], [8.77, 2.27, 16.73], [2.72, 7.07, 16.85], [4.91, 0.0, 16.94], [-1.64, 4.63, 16.94], [3.82, 2.18, 17.03], [-2.23, 6.98, 17.15], [5.09, 6.81, 17.17], [0.78, 4.7, 17.24], [5.09, 3.34, 18.72], [0.55, 8.09, 18.79], [1.04, 1.32, 18.8], [5.99, 1.01, 18.88], [8.37, 1.42, 18.94], [1.82, 6.05, 18.94], [5.5, 8.3, 19.01], [7.44, 3.73, 19.09], [4.17, 5.53, 19.1], [-1.82, 8.23, 19.17], [0.9, 4.59, 20.57], [4.72, 0.14, 20.76], [4.07, 2.54, 20.71], [7.33, 6.64, 20.83], [1.63, 2.29, 20.98], [4.92, 6.96, 20.96], [2.51, 7.26, 20.94], [9.01, 2.05, 21.13], [-1.44, 4.5, 21.16], [-0.9, 9.25, 21.17], [1.86, 5.68, 22.68], [5.59, 8.37, 22.81], [5.65, 0.96, 22.84], [4.33, 5.59, 22.8], [4.76, 3.25, 22.99], [-1.84, 7.85, 23.01], [7.14, 3.66, 23.0], [2.33, 3.32, 23.03], [-0.52, 5.8, 23.04], [8.03, 1.32, 23.26], [2.54, 0.18, 24.24], [4.69, 7.1, 24.69], [2.32, 7.2, 24.27], [-0.33, 2.67, 24.41], [-1.52, 4.68, 24.81], [4.88, 0.03, 24.92], [6.95, 6.49, 24.67], [4.22, 2.36, 25.13], [1.85, 2.22, 25.02], [7.28, 0.02, 25.3], [3.24, 1.14, 39.24], [0.82, 1.18, 37.99], [2.4, 3.42, 38.0], [1.61, 5.77, 37.03], [1.61, 2.3, 35.77], [8.97, 2.3, 34.68], [0.79, 4.61, 34.68], [3.24, 4.61, 33.5], [3.24, 1.14, 32.34], [0.79, 1.16, 31.17], [2.45, 3.46, 31.19], [1.63, 5.81, 30.09], [1.7, 2.38, 28.85], [2.49, 0.06, 27.9], [4.16, 2.42, 27.62], [3.28, 4.82, 26.64], [3.24, 8.09, 39.24], [0.82, 8.12, 37.99], [5.67, 1.1, 38.0], [4.88, 3.46, 37.03], [1.61, 9.24, 35.77], [-0.85, 9.24, 34.68], [4.06, 2.3, 34.68], [6.52, 2.3, 33.5], [3.24, 8.09, 32.34], [0.8, 8.1, 31.21], [5.7, 1.16, 31.16], [4.87, 3.45, 29.99], [4.95, 0.11, 28.83], [2.45, 7.03, 27.89], [7.41, 0.11, 27.58], [6.67, 2.55, 26.65], [-0.03, 3.46, 39.24], [7.36, 3.49, 37.99], [-0.87, 5.73, 38.0], [-1.66, 8.09, 37.03], [8.15, 4.62, 35.77], [5.7, 4.61, 34.68], [7.33, 6.93, 34.68], [-0.03, 6.93, 33.5], [-0.03, 3.46, 32.34], [7.34, 3.46, 31.15], [-0.84, 5.79, 31.21], [-1.64, 8.12, 30.09], [-1.62, 4.66, 28.87], [-0.77, 2.37, 27.83], [0.84, 4.7, 27.8], [0.02, 6.99, 26.71], [6.52, 5.77, 39.24], [4.09, 5.81, 37.99], [5.67, 8.04, 38.0], [8.15, 1.14, 37.03], [4.88, 6.93, 35.77], [2.42, 6.92, 34.68], [4.06, 9.24, 34.68], [6.52, 9.24, 33.5], [6.51, 5.77, 32.34], [4.07, 5.78, 31.18], [5.7, 8.11, 31.18], [8.13, 1.11, 29.97], [4.9, 7.03, 28.86], [5.75, 4.73, 27.82], [-2.43, 7.02, 27.84], [0.11, 0.04, 26.68]], "relaxed_positions_A": [[1.87, 5.61, 6.84], [5.87, 8.56, 6.94], [5.57, 0.93, 6.89], [4.21, 5.54, 7.02], [4.71, 3.2, 7.08], [-1.84, 7.83, 7.05], [6.94, 3.51, 7.34], [2.18, 3.46, 7.24], [-0.43, 5.98, 7.13], [7.86, 1.27, 7.24], [-0.83, 9.18, 8.56], [4.75, 7.07, 8.64], [2.24, 6.88, 8.72], [-0.58, 2.4, 8.87], [-1.57, 4.6, 8.86], [1.6, 9.25, 8.91], [7.16, 6.83, 8.96], [4.27, 2.35, 9.19], [1.77, 2.19, 9.17], [7.27, 0.12, 9.21], [-1.45, 7.96, 10.75], [7.11, 3.47, 10.79], [4.34, 5.98, 10.77], [-0.54, 5.66, 10.9], [1.82, 6.04, 10.95], [8.34, 1.43, 10.95], [2.22, 3.69, 11.02], [0.87, 8.36, 11.09], [0.89, 0.88, 11.1], [4.74, 3.62, 11.16], [4.17, 9.25, 12.63], [7.99, 4.76, 12.7], [-2.49, 7.17, 12.72], [4.06, 2.02, 12.84], [4.91, 6.94, 12.93], [1.64, 2.31, 12.93], [-0.78, 2.61, 13.02], [2.49, 6.72, 13.14], [1.82, 9.12, 13.16], [5.65, 4.64, 13.23], [8.37, 1.02, 14.71], [2.38, 3.73, 14.78], [-0.9, 5.52, 14.79], [1.04, 0.95, 14.87], [-1.82, 7.83, 14.94], [4.72, 3.21, 14.94], [0.55, 8.24, 15.0], [5.5, 7.94, 15.08], [5.99, 1.17, 15.09], [1.45, 5.92, 15.16], [5.76, 4.56, 16.64], [1.45, 2.45, 16.71], [8.77, 2.27, 16.73], [2.72, 7.07, 16.85], [4.91, 0.0, 16.94], [-1.64, 4.63, 16.94], [3.82, 2.18, 17.03], [-2.23, 6.98, 17.15], [5.09, 6.81, 17.17], [0.78, 4.7, 17.24], [5.09, 3.34, 18.72], [0.55, 8.09, 18.79], [1.04, 1.32, 18.8], [5.99, 1.01, 18.88], [8.37, 1.42, 18.94], [1.82, 6.05, 18.94], [5.5, 8.3, 19.01], [7.44, 3.73, 19.09], [4.17, 5.53, 19.1], [-1.82, 8.23, 19.17], [0.89, 4.59, 20.63], [4.72, 0.13, 20.74], [4.1, 2.56, 20.79], [7.32, 6.65, 20.87], [1.64, 2.29, 20.97], [4.91, 6.95, 20.94], [2.5, 7.25, 21.0], [9.01, 2.06, 21.18], [-1.44, 4.49, 21.15], [-0.9, 9.25, 21.2], [1.86, 5.66, 22.7], [5.58, 8.36, 22.86], [5.63, 0.94, 22.91], [4.33, 5.57, 22.84], [4.74, 3.24, 23.01], [-1.85, 7.84, 22.99], [7.12, 3.65, 23.04], [2.32, 3.3, 23.1], [-0.53, 5.81, 23.08], [8.01, 1.32, 23.25], [2.53, 0.17, 24.31], [4.7, 7.1, 24.69], [2.3, 7.12, 24.41], [-0.38, 2.63, 24.53], [-1.53, 4.69, 24.81], [4.86, -0.02, 24.93], [6.97, 6.53, 24.81], [4.19, 2.3, 25.39], [1.82, 2.18, 25.06], [7.25, 0.0, 25.41], [3.21, 1.1, 39.3], [0.78, 1.13, 38.06], [2.36, 3.37, 38.06], [1.57, 5.73, 37.1], [1.57, 2.26, 35.84], [8.93, 2.25, 34.74], [0.75, 4.57, 34.74], [3.21, 4.57, 33.56], [3.21, 1.1, 32.41], [0.77, 1.1, 31.2], [2.41, 3.41, 31.28], [1.59, 5.75, 30.2], [1.69, 2.36, 28.93], [2.47, 0.02, 28.1], [4.18, 2.4, 27.62], [3.28, 4.82, 26.76], [3.21, 8.04, 39.3], [0.78, 8.08, 38.06], [5.63, 1.06, 38.06], [4.84, 3.41, 37.1], [1.57, 9.2, 35.84], [-0.88, 9.19, 34.74], [4.03, 2.25, 34.74], [6.48, 2.25, 33.56], [3.21, 8.04, 32.41], [0.75, 8.05, 31.25], [5.66, 1.11, 31.25], [4.82, 3.38, 30.07], [4.95, 0.12, 28.9], [2.43, 7.02, 28.08], [7.37, 0.14, 27.63], [6.69, 2.56, 26.75], [-0.06, 3.41, 39.3], [7.33, 3.45, 38.06], [-0.91, 5.68, 38.06], [-1.7, 8.04, 37.1], [8.12, 4.57, 35.84], [5.66, 4.56, 34.74], [7.3, 6.88, 34.74], [-0.07, 6.88, 33.56], [-0.07, 3.41, 32.41], [7.3, 3.41, 31.18], [-0.88, 5.72, 31.31], [-1.71, 8.03, 30.19], [-1.63, 4.64, 28.95], [-0.76, 2.35, 28.01], [0.86, 4.67, 27.92], [0.02, 6.97, 26.85], [6.48, 5.73, 39.3], [4.05, 5.76, 38.06], [5.63, 8.0, 38.06], [8.12, 1.1, 37.1], [4.84, 6.88, 35.84], [2.39, 6.88, 34.74], [4.03, 9.2, 34.74], [6.48, 9.2, 33.56], [6.48, 5.73, 32.41], [4.02, 5.74, 31.23], [5.65, 8.06, 31.27], [8.09, 1.06, 30.07], [4.9, 7.02, 28.94], [5.73, 4.7, 28.01], [-2.45, 6.99, 27.92], [0.08, 0.03, 26.8]], "largest_force_eV_per_A": 0.061}, "run_times": ["structure search with the learned potential PET-MAD and D3 (164 atoms): 212 s on 16 vCPUs (Intel Xeon).", "r²SCAN+rVV10 potentials and edges of a bulk crystal in our DFT code (40 atoms): 14 s on 16 vCPUs (AMD EPYC).", "HSE06 band edges of a bulk crystal in our DFT code (40 atoms): 18 s on 60 vCPUs (AMD EPYC).", "r²SCAN+rVV10 relaxation of a slab in our DFT code, 5 runs (64 to 164 atoms): 89 to 2,519 s each on 16 vCPUs (AMD EPYC, Intel Xeon).", "r²SCAN+rVV10 single point of a slab in our DFT code, 2 runs (164 atoms): 301 to 833 s each on 60 vCPUs (AMD EPYC, Intel Xeon).", "r²SCAN+rVV10 single point of a slab in our DFT code, 3 runs (64 to 100 atoms): 130 to 219 s each on 16 vCPUs (AMD EPYC, Intel Xeon)."]}